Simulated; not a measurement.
{"material": "P4₂/mnm MnF₂(100) on Pnma YScO₃(001)", "family": "junctions of semiconductors and insulators", "design": {"substrate": "YScO3", "film": "MnF2", "fit": 1}, "method": "One abrupt interface between two stoichiometric slabs in vacuum, at 0 K, with the film strained to the substrate. Indices are on the axes of each space group's standard setting. Each crystal was relaxed beforehand in r²SCAN+rVV10 in VASP. The learned potential PET-MAD ranked its faces and endings, and with D3 chose the arrangement, and but for magnetic metals and some other magnets set the film's thinning and inner displacements and each slab's far face, which DFT holds as they are. r²SCAN+rVV10 in our DFT code (PAW, 480 eV, dipole correction) relaxed up to 6 Å on each side of the interface, and the same atoms of each slab alone, for up to three pairs of endings. The values are those of the pair with the highest work of separation less the cost of its two cuts, which is the potential's less what the bare slabs gain in DFT. Band edges are those of the unstrained bulk crystals in HSE06, plus any spin–orbit shift from r²SCAN in VASP, lined up by the atoms' potentials in each slab's middle, and followed to the interface along any field there.", "check_against_measurements": {"summary": "The valence offsets were compared with published measurements on 103 pairs, whatever face was measured, and the conduction offsets on 40, many of them derived from measured gaps. They were 0.91 and 0.93 eV off (root mean square). Half of the valence offsets were within 0.38 eV, but 19 missed by over 1 eV, and the worst by 3.9 eV. Sorted afterwards, those with a face that is said to be made neutral by a partly filled plane, or with a warning of a field, did no better than predicting no change, and those with a gap of over 6 eV were about 1.2 eV off. The work and the dipole are unchecked. About a fifth of the library was added after this comparison: most of its magnets, ordered alloys and semimetals, every crystal of over 24 atoms, and those with Pr, Nd or a noble gas.", "properties": {"valence offset": {"bar": "missed, with a mean error in a change of 0.92 eV, against a bar of 0.35 and 1.76 for predicting no change", "least_change_taken_as_resolved": "0.95 eV"}, "conduction offset": {"bar": "missed, with a mean error in a change of 0.70 eV, against a bar of 0.35 and 1.42 for predicting no change", "least_change_taken_as_resolved": "0.95 eV"}}}, "warnings": ["HSE06 can miss a magnet's gap by over 1 eV. It makes those of iron(III)'s and chromium(III)'s oxides too wide, and those of manganese(II)'s compounds too narrow.", "Nothing tests how far the two crystals would react in time, or whether this interface could be grown. Other faces, endings or oxygen contents can give very different values."], "caution": "Some of these results are doubtful; see the notes after them.", "substrate": {"formula": "YScO3", "space_group": "Pnma", "lattice_lengths_A": [5.715, 7.888, 5.417], "face": "(001)", "cells_in_the_ending": 1, "outer_planes_before_relaxing": "O₂, O at 0.3 Å, Y₂Sc₂ at 1.0 Å, O at 1.7 Å", "on_the_relaxed_bare_face": "each element's outermost atom lies at a depth of 0.0 Å for O, 0.7 Å for Y and 0.8 Å for Sc", "hse06_gap_eV": 6.3, "r2scan_rvv10_gap_without_spin_orbit_coupling_eV": 5.03, "spin_orbit_coupling_included": true, "bare_ionisation_energy_eV": 6.73, "bare_electron_affinity_eV": 0.42}, "film": {"formula": "MnF2", "space_group": "P4_2/mnm", "lattice_lengths_A": [4.835, 4.835, 3.29], "face": "(100)", "cells_in_the_ending": 1, "outer_planes_before_relaxing": "F, Mn at 0.9 Å, F at 1.9 Å, F at 2.4 Å", "on_the_relaxed_bare_face": "each element's outermost atom lies at a depth of 0.0 Å for F and 0.9 Å for Mn", "space_group_note": "The group is that without the spins. The cell was relaxed in a magnetic order of lower symmetry.", "note": "The lattice lengths are the unstrained crystal's, and the bare levels the strained film's.", "hse06_gap_eV": 4.82, "r2scan_rvv10_gap_without_spin_orbit_coupling_eV": 2.88, "spin_orbit_coupling_included": false, "bare_ionisation_energy_eV": 7.64, "bare_electron_affinity_eV": 2.82}, "fit": "3 cells of MnF₂(100) on 1 of YScO₃(001), with [01-1] along [100], in 45.1 Å² and 142 atoms; the film is strained by −0.9% and −4.6% in the plane and +3.1% along its normal", "values": {"valence_offset_eV": 0.69, "conduction_offset_eV": -0.79, "work_of_separation_J_per_m2": 1.98, "shortest_distance_across_A": 1.95, "interface_dipole_eV": 1.6, "alignment": "straddling (type I), with the lower conduction edge in MnF₂ and the higher valence edge in MnF₂"}, "standard_errors": {}, "definitions": {"valence_offset_eV": "The film's valence edge less the substrate's.", "conduction_offset_eV": "The film's conduction edge less the substrate's.", "work_of_separation_J_per_m2": "The energy to part the interface into two relaxed slabs, with the film still strained.", "shortest_distance_across_A": "The shortest distance between an atom of the substrate and one of the film.", "interface_dipole_eV": "How far joining raises the film's levels against the substrate's, from where a common vacuum level puts them."}, "search": ["the learned potential PET-MAD, with D3's dispersion, relaxed 32 placings, and has a work of separation of 2.24 J/m² for this one", "YScO₃ ends, before relaxing and in one cell of its face, in O₂, O at 0.3 Å, Y₂Sc₂ at 1.0 Å, O at 1.7 Å", "MnF₂ ends, before relaxing and in one cell of its face, in F, Mn at 0.9 Å, F at 1.9 Å, F at 2.4 Å", "the potential has no spin, and was given Zn in place of Mn", "in the search, magnetic MnF₂ kept its bulk's structure throughout"], "other_endings": [], "bonding": "shortest distance across 1.95 Å (Mn–O, the film's atom first); contacts within 1.17 times their covalent radii and 0.7 Å of both atoms' shortest: Mn–O 6.7 per nm² at 1.95–2.11 Å, F–Sc 4.4 per nm² at 2.09–2.11 Å, F–Y 4.4 per nm² at 2.20–2.45 Å", "magnetism": ["bulk MnF₂ is antiferromagnetic, with 4.6 µB on Mn, which came lowest from 7 collinear starts in VASP's r²SCAN before it was relaxed, by 15 meV for each magnetic atom; longer and non-collinear orders weren't tried, and the real crystal's may differ", "in our DFT code's spheres, which differ from VASP's, its magnetic atoms nearest the interface have 4.0 to 4.2 µB on Mn, against 4.1 µB on Mn at the bare face; inside the slab they have 4.2 µB on Mn", "MnF₂'s cells are counted as magnetic ones, and its slab's moments needn't cancel", "with spins started as in the bulk, the joined cell has 0.0 µB, and its parts 0.0"], "moments_of_the_structures_atoms_bohr_magnetons": [0.0, 0.0, -0.0, -0.0, 0.0, 0.0, 0.0, -0.0, -0.0, -0.0, -0.0, -0.0, -0.0, 0.0, 0.0, 0.0, 0.0, -0.0, -0.0, -0.0, -0.0, -0.0, -0.0, 0.0, 0.0, 0.0, 0.0, -0.0, -0.0, -0.0, -0.0, -0.0, -0.0, 0.0, 0.0, 0.0, 0.0, -0.0, -0.0, -0.0, -0.0, -0.0, -0.0, 0.0, 0.0, 0.0, 0.0, 0.0, 0.0, 0.0, 0.0, -0.0, 0.0, 0.0, 0.0, 0.0, 0.0, 0.0, 0.0, 0.0, 0.0, 0.0, 0.0, 0.0, 0.01, 0.01, 0.01, 0.04, 0.05, 0.04, -0.07, -4.16, -0.02, 0.02, 4.18, 0.03, -0.03, -4.18, -0.03, 0.03, 4.18, 0.03, -0.03, -4.18, -0.03, 0.03, 4.18, 0.03, -0.03, -4.18, -0.03, 0.04, 4.13, 0.05, -0.07, -4.16, -0.02, 0.02, 4.18, 0.03, -0.03, -4.18, -0.03, 0.03, 4.18, 0.03, -0.03, -4.18, -0.03, 0.03, 4.18, 0.03, -0.03, -4.2, -0.04, 0.04, 4.19, 0.07, -0.07, -4.16, -0.02, 0.02, 4.18, 0.03, -0.03, -4.18, -0.03, 0.03, 4.18, 0.03, -0.03, -4.18, -0.03, 0.03, 4.18, 0.03, -0.03, -4.18, -0.04, 0.04, 3.99, 0.06], "structure": {"cell_A": [[5.715, 0.0, 0.0], [0.0, 7.888, 0.0], [0.0, 0.0, 51.2]], "symbols": "O O O Y Sc Sc Y O O O O O O Y Sc Sc Y O O O O O O Y Sc Sc Y O O O O O O Y Sc Sc Y O O O O O O Y Sc Sc Y O O O O O O Y Sc Sc Y O O O O O O Y Sc Sc Y O O O F Mn F F Mn F F Mn F F Mn F F Mn F F Mn F F Mn F F Mn F F Mn F F Mn F F Mn F F Mn F F Mn F F Mn F F Mn F F Mn F F Mn F F Mn F F Mn F F Mn F F Mn F F Mn F F Mn F F Mn F", "substrate_atoms": 70, "positions_from_the_learned_potential_A": [[2.09, 3.76, 6.51], [2.09, 0.18, 6.51], [0.33, 5.92, 6.78], [3.08, 1.97, 7.25], [0.22, 7.85, 7.3], [0.22, 3.98, 7.29], [2.61, 5.92, 7.28], [5.35, 1.97, 7.54], [4.06, 4.49, 8.36], [4.07, 7.34, 8.36], [1.08, 4.36, 9.05], [1.09, 7.46, 9.05], [2.53, 1.97, 9.32], [5.36, 5.91, 9.83], [2.9, 7.87, 10.0], [2.9, 3.96, 10.0], [0.38, 1.97, 10.11], [3.2, 5.92, 10.7], [4.61, 3.38, 11.04], [4.61, 0.57, 11.04], [1.76, 3.41, 11.67], [1.76, 0.53, 11.67], [0.33, 5.92, 11.99], [3.22, 1.97, 12.59], [0.0, 0.0, 12.7], [0.0, 3.94, 12.7], [2.49, 5.92, 12.8], [5.39, 1.97, 13.4], [3.96, 4.48, 13.72], [3.96, 7.36, 13.72], [1.1, 4.48, 14.38], [1.1, 7.36, 14.38], [2.53, 1.97, 14.7], [5.35, 5.92, 15.3], [2.86, 0.0, 15.4], [2.86, 3.94, 15.4], [0.36, 1.97, 15.51], [3.18, 5.92, 16.11], [4.61, 3.41, 16.43], [4.61, 0.53, 16.43], [1.76, 3.41, 17.09], [1.76, 0.53, 17.09], [0.33, 5.92, 17.41], [3.22, 1.97, 18.01], [0.0, 0.0, 18.11], [0.0, 3.94, 18.11], [2.49, 5.92, 18.21], [5.39, 1.97, 18.81], [3.96, 4.48, 19.14], [3.96, 7.36, 19.14], [1.11, 4.5, 19.77], [1.09, 7.36, 19.79], [2.54, 1.95, 20.11], [5.37, 5.91, 20.78], [2.83, 7.88, 20.78], [2.85, 3.95, 20.79], [0.33, 1.97, 20.97], [3.16, 5.92, 21.45], [4.57, 3.46, 21.93], [4.57, 0.53, 21.9], [1.67, 3.28, 22.32], [1.72, 0.44, 22.53], [0.24, 5.97, 22.89], [3.25, 1.96, 23.23], [5.56, 0.06, 23.72], [0.27, 3.94, 23.64], [2.51, 6.18, 23.54], [5.37, 2.07, 24.28], [1.79, 4.6, 24.75], [3.79, 7.57, 24.56], [3.92, 7.23, 44.69], [5.61, 0.14, 43.72], [5.41, 6.2, 42.74], [4.46, 0.94, 42.2], [0.85, 5.4, 41.22], [1.06, 7.23, 40.25], [3.92, 7.23, 39.71], [5.61, 0.14, 38.73], [5.41, 6.2, 37.76], [4.46, 0.94, 37.22], [0.85, 5.4, 36.24], [1.06, 7.23, 35.26], [3.92, 7.23, 34.73], [5.61, 0.14, 33.75], [5.41, 6.2, 32.77], [4.46, 0.94, 32.23], [0.85, 5.4, 31.26], [1.06, 7.23, 30.28], [3.92, 7.23, 29.74], [5.61, 0.14, 28.77], [5.41, 6.2, 27.79], [4.46, 0.94, 27.25], [2.76, 0.14, 26.27], [1.06, 7.23, 25.3], [0.11, 1.97, 44.69], [1.8, 2.77, 43.72], [1.6, 0.94, 42.74], [0.65, 3.57, 42.2], [2.76, 0.14, 41.22], [2.96, 1.97, 40.25], [0.11, 1.97, 39.71], [1.8, 2.77, 38.73], [1.6, 0.94, 37.76], [0.65, 3.57, 37.22], [2.76, 0.14, 36.24], [2.96, 1.97, 35.26], [0.11, 1.97, 34.73], [1.8, 2.77, 33.75], [1.6, 0.94, 32.77], [0.65, 3.57, 32.23], [2.76, 0.14, 31.26], [2.96, 1.97, 30.28], [0.11, 1.97, 29.74], [1.8, 2.77, 28.77], [1.6, 0.94, 27.79], [0.65, 3.57, 27.25], [4.66, 2.77, 26.27], [2.96, 1.97, 25.3], [2.01, 4.6, 44.69], [3.71, 5.4, 43.72], [3.5, 3.57, 42.74], [2.55, 6.2, 42.2], [4.66, 2.77, 41.22], [4.87, 4.6, 40.25], [2.01, 4.6, 39.71], [3.71, 5.4, 38.73], [3.5, 3.57, 37.76], [2.55, 6.2, 37.22], [4.66, 2.77, 36.24], [4.87, 4.6, 35.26], [2.01, 4.6, 34.73], [3.71, 5.4, 33.75], [3.5, 3.57, 32.77], [2.55, 6.2, 32.23], [4.66, 2.77, 31.26], [4.87, 4.6, 30.28], [2.01, 4.6, 29.74], [3.71, 5.4, 28.77], [3.5, 3.57, 27.79], [2.55, 6.2, 27.25], [0.85, 5.4, 26.27], [4.87, 4.6, 25.3]], "relaxed_positions_A": [[2.09, 3.76, 6.51], [2.09, 0.18, 6.51], [0.33, 5.92, 6.78], [3.08, 1.97, 7.25], [0.22, 7.85, 7.3], [0.22, 3.98, 7.29], [2.61, 5.92, 7.28], [5.35, 1.97, 7.54], [4.06, 4.49, 8.36], [4.07, 7.34, 8.36], [1.08, 4.36, 9.05], [1.09, 7.46, 9.05], [2.53, 1.97, 9.32], [5.36, 5.91, 9.83], [2.9, 7.87, 10.0], [2.9, 3.96, 10.0], [0.38, 1.97, 10.11], [3.2, 5.92, 10.7], [4.61, 3.38, 11.04], [4.61, 0.57, 11.04], [1.76, 3.41, 11.67], [1.76, 0.53, 11.67], [0.33, 5.92, 11.99], [3.22, 1.97, 12.59], [0.0, 0.0, 12.7], [0.0, 3.94, 12.7], [2.49, 5.92, 12.8], [5.39, 1.97, 13.4], [3.96, 4.48, 13.72], [3.96, 7.36, 13.72], [1.1, 4.48, 14.38], [1.1, 7.36, 14.38], [2.53, 1.97, 14.7], [5.35, 5.92, 15.3], [2.86, 0.0, 15.4], [2.86, 3.94, 15.4], [0.36, 1.97, 15.51], [3.18, 5.92, 16.11], [4.61, 3.41, 16.43], [4.61, 0.53, 16.43], [1.76, 3.41, 17.09], [1.76, 0.53, 17.09], [0.33, 5.92, 17.41], [3.22, 1.97, 18.01], [0.0, 0.0, 18.11], [0.0, 3.94, 18.11], [2.49, 5.92, 18.21], [5.39, 1.97, 18.81], [3.96, 4.48, 19.14], [3.96, 7.36, 19.14], [1.09, 4.5, 19.78], [1.08, 7.37, 19.8], [2.53, 1.96, 20.1], [5.34, 5.92, 20.73], [2.83, 7.91, 20.78], [2.84, 3.94, 20.8], [0.32, 1.99, 20.95], [3.15, 5.93, 21.45], [4.54, 3.48, 21.95], [4.55, 0.57, 21.9], [1.65, 3.27, 22.33], [1.7, 0.46, 22.53], [0.24, 6.0, 22.85], [3.19, 1.96, 23.35], [5.58, 0.07, 23.65], [0.2, 3.99, 23.57], [2.51, 6.18, 23.53], [5.31, 2.09, 24.28], [1.74, 4.58, 24.72], [3.77, 7.67, 24.48], [3.97, 7.18, 44.76], [5.67, 0.09, 43.79], [5.47, 6.15, 42.81], [4.52, 0.89, 42.27], [0.91, 5.35, 41.29], [1.12, 7.18, 40.32], [3.97, 7.18, 39.78], [5.67, 0.09, 38.8], [5.47, 6.15, 37.82], [4.52, 0.89, 37.29], [0.91, 5.35, 36.31], [1.12, 7.18, 35.33], [3.97, 7.18, 34.79], [5.67, 0.09, 33.82], [5.47, 6.15, 32.84], [4.52, 0.89, 32.3], [0.91, 5.35, 31.33], [1.09, 7.21, 30.36], [3.96, 7.22, 29.76], [5.68, 0.1, 28.81], [5.45, 6.16, 27.77], [4.56, 0.94, 27.29], [2.92, 0.11, 26.31], [1.1, 7.3, 25.2], [0.16, 1.92, 44.76], [1.86, 2.72, 43.79], [1.66, 0.89, 42.81], [0.71, 3.52, 42.27], [2.82, 0.09, 41.29], [3.02, 1.92, 40.32], [0.16, 1.92, 39.78], [1.86, 2.72, 38.8], [1.66, 0.89, 37.82], [0.71, 3.52, 37.29], [2.82, 0.09, 36.31], [3.02, 1.92, 35.33], [0.16, 1.92, 34.79], [1.86, 2.72, 33.82], [1.66, 0.89, 32.84], [0.71, 3.52, 32.3], [2.82, 0.09, 31.33], [3.0, 1.96, 30.34], [0.16, 1.95, 29.8], [1.86, 2.71, 28.77], [1.68, 0.85, 27.83], [0.56, 3.47, 27.34], [4.69, 2.73, 26.19], [2.72, 2.08, 25.5], [2.07, 4.55, 44.76], [3.77, 5.35, 43.79], [3.56, 3.52, 42.81], [2.61, 6.15, 42.27], [4.72, 2.72, 41.29], [4.93, 4.55, 40.32], [2.07, 4.55, 39.78], [3.77, 5.35, 38.8], [3.56, 3.52, 37.82], [2.61, 6.15, 37.29], [4.72, 2.72, 36.31], [4.93, 4.55, 35.33], [2.07, 4.55, 34.79], [3.77, 5.35, 33.82], [3.56, 3.52, 32.84], [2.61, 6.15, 32.3], [4.72, 2.72, 31.33], [4.9, 4.59, 30.35], [2.03, 4.59, 29.75], [3.77, 5.35, 28.79], [3.53, 3.53, 27.77], [2.6, 6.19, 27.29], [0.95, 5.27, 26.37], [4.66, 4.65, 25.14]], "largest_force_eV_per_A": 0.056}, "notes_on_the_results": {"warnings": ["The joined cell has rearranged, moving an atom of O in YScO₃ by 2.2 Å, and another search could end elsewhere."]}, "run_times": ["structure search with the learned potential PET-MAD and D3 (142 atoms): 330 s on 16 vCPUs (AMD EPYC).", "r²SCAN+rVV10 potentials and edges of a bulk crystal in our DFT code, 2 runs (6 to 20 atoms): 6 to 13 s each on 16 vCPUs (AMD EPYC).", "HSE06 band edges of a bulk crystal in our DFT code (20 atoms): 14 s on 60 vCPUs (AMD EPYC).", "HSE06 band edges of a bulk crystal in our DFT code (6 atoms): 20 s on 16 vCPUs (Intel Xeon).", "r²SCAN+rVV10 relaxation of a slab in our DFT code, 3 runs (70 to 142 atoms): 66 to 1,291 s each on 16 vCPUs (AMD EPYC).", "r²SCAN+rVV10 single point of a slab in our DFT code (142 atoms): 250 s on 60 vCPUs (Intel Xeon).", "r²SCAN+rVV10 single point of a slab in our DFT code, 2 runs (70 to 72 atoms): 47 to 153 s each on 16 vCPUs (AMD EPYC, Intel Xeon)."]}